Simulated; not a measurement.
{"material": "amorphous Si₉₀Sc₁₀ oxynitride with 37% N", "family": "silicate, aluminate and oxynitride glasses", "design": {"Al": 0, "Mg": 0, "Sr": 0, "La": 0, "Y": 0, "Sc": 10, "Ta": 0, "Ti": 0, "nitrogen": 37}, "nominal_atomic_percent": {"Si": 34.02, "Sc": 3.78, "O": 39.19, "N": 23.01}, "method": "One small cell of this glass, which a learned potential quenched from the melt. r²SCAN in the DFT code relaxed the atoms without spin, in a cell whose volume the potential had set, and HSE06 was run on the result. A gap lies between a cell's highest filled and lowest empty levels at Γ, so tail and defect states count. The formation energy is from the elements' crystals and O₂ and N₂ molecules, with no correction. The quench is many orders of magnitude faster than any real melt's, and the glass has no hydrogen or pores, so a deposited film may be denser or lighter. This composition may crystallise, unmix or lose nitrogen when it is really melted.", "check_against_measurements": "None of these values has been checked against measurements.", "atoms_in_the_cell": {"N": 19, "O": 32, "Sc": 3, "Si": 28}, "shows_crystalline_order": false, "formation_energy_ev_per_atom": -2.181, "r2scan_gap_ev": 3.811, "hse06_gap_ev": 4.789, "relaxation": {"converged": true, "steps": 9, "energy_change_ev": -0.152, "largest_force_left_ev_per_angstrom": 0.02}, "structure_from_the_learned_potential": {"cubic_cell_side_angstrom": 10.171, "positions_angstrom": {"N": [[0.525, 5.65, 3.871], [4.077, 3.792, 9.988], [8.169, 7.037, 3.807], [8.605, 9.016, 1.245], [1.449, 7.718, 7.885], [1.834, 4.014, 1.709], [1.48, 0.519, 4.433], [5.972, 0.293, 0.58], [3.635, 6.092, 1.461], [6.952, 9.187, 3.418], [9.761, 9.582, 6.674], [9.443, 2.016, 8.072], [10.013, 2.927, 3.058], [3.289, 1.221, 0.82], [7.597, 0.163, 8.911], [9.752, 9.37, 3.772], [6.794, 2.934, 9.377], [9.48, 6.469, 6.335], [2.087, 7.977, 3.002]], "O": [[0.633, 4.281, 7.49], [4.619, 4.388, 3.413], [1.062, 9.99, 1.671], [2.061, 5.432, 9.51], [9.846, 6.237, 9.074], [1.79, 7.768, 0.313], [5.676, 6.782, 2.875], [2.251, 3.452, 4.396], [4.202, 7.57, 9.058], [5.528, 7.762, 5.179], [1.621, 2.025, 6.58], [6.678, 7.824, 10.038], [3.994, 8.877, 1.401], [7.249, 1.881, 3.784], [9.247, 1.641, 5.252], [1.249, 7.912, 5.313], [6.251, 8.058, 7.513], [9.584, 1.441, 0.753], [6.033, 0.149, 5.595], [3.874, 1.608, 5.199], [4.369, 4.018, 6.074], [1.912, 2.376, 9.083], [0.02, 9.748, 9.288], [4.689, 1.504, 8.627], [5.947, 5.584, 8.884], [4.953, 0.656, 3.044], [8.459, 4.305, 4.715], [7.039, 2.425, 6.806], [3.017, 5.957, 4.75], [6.066, 4.758, 1.227], [8.279, 4.527, 7.872], [4.019, 9.339, 6.906]], "Sc": [[1.165, 2.051, 1.398], [2.994, 8.933, 8.525], [5.127, 2.22, 6.55]], "Si": [[2.852, 4.811, 0.607], [9.127, 5.849, 4.675], [7.226, 9.308, 0.173], [4.505, 0.262, 1.511], [0.836, 2.704, 7.828], [2.935, 7.663, 1.534], [5.745, 7.211, 8.841], [8.489, 8.63, 2.975], [8.702, 2.724, 4.128], [5.028, 5.474, 2.254], [3.496, 2.219, 9.683], [0.989, 4.13, 3.181], [3.664, 4.472, 4.731], [7.943, 2.972, 8.004], [5.447, 8.902, 6.34], [10.014, 0.226, 5.141], [0.317, 7.923, 6.651], [9.193, 0.279, 8.146], [6.32, 0.506, 3.939], [6.301, 1.288, 9.408], [6.52, 7.603, 3.935], [1.749, 6.828, 4.229], [9.86, 10.041, 0.702], [1.212, 9.447, 3.24], [2.316, 1.821, 5.127], [1.22, 6.784, 9.258], [9.597, 5.398, 7.673], [5.755, 4.281, 9.863]]}}, "structure_relaxed_by_dft": {"cubic_cell_side_angstrom": 10.171, "positions_angstrom": {"N": [[0.513, 5.639, 3.884], [4.096, 3.798, 10.008], [8.172, 7.034, 3.821], [8.606, 9.056, 1.257], [1.432, 7.682, 7.887], [1.816, 4.029, 1.699], [1.465, 0.543, 4.407], [5.964, 0.284, 0.567], [3.635, 6.093, 1.456], [6.957, 9.181, 3.412], [9.772, 9.567, 6.673], [9.454, 2.012, 8.067], [10.017, 2.911, 3.082], [3.295, 1.244, 0.829], [7.618, 0.162, 8.928], [9.743, 9.373, 3.78], [6.819, 2.949, 9.418], [9.48, 6.453, 6.338], [2.054, 7.965, 2.985]], "O": [[0.632, 4.275, 7.494], [4.645, 4.397, 3.41], [1.041, 10.01, 1.675], [2.064, 5.406, 9.508], [9.844, 6.204, 9.083], [1.791, 7.749, 0.298], [5.67, 6.806, 2.87], [2.278, 3.437, 4.369], [4.211, 7.625, 9.086], [5.535, 7.733, 5.2], [1.608, 2.021, 6.55], [6.685, 7.822, 10.056], [3.969, 8.889, 1.442], [7.273, 1.861, 3.774], [9.24, 1.639, 5.275], [1.25, 7.896, 5.312], [6.249, 8.097, 7.533], [9.613, 1.481, 0.711], [6.03, 0.129, 5.577], [3.868, 1.572, 5.224], [4.354, 4.034, 6.066], [1.963, 2.378, 9.03], [0.03, 9.743, 9.285], [4.72, 1.538, 8.629], [5.927, 5.61, 8.896], [4.968, 0.673, 3.033], [8.448, 4.289, 4.723], [7.014, 2.369, 6.867], [3.026, 5.953, 4.694], [6.086, 4.794, 1.24], [8.259, 4.52, 7.825], [4.001, 9.326, 6.889]], "Sc": [[1.121, 2.058, 1.465], [2.958, 8.905, 8.469], [5.093, 2.257, 6.557]], "Si": [[2.855, 4.805, 0.609], [9.119, 5.831, 4.676], [7.224, 9.309, 0.184], [4.508, 0.269, 1.508], [0.852, 2.704, 7.811], [2.928, 7.659, 1.522], [5.75, 7.239, 8.852], [8.489, 8.622, 2.973], [8.701, 2.715, 4.144], [5.033, 5.494, 2.258], [3.517, 2.227, 9.678], [0.97, 4.139, 3.158], [3.665, 4.463, 4.704], [7.943, 2.962, 8.03], [5.439, 8.893, 6.334], [10.013, 0.232, 5.143], [0.315, 7.898, 6.642], [9.21, 0.28, 8.145], [6.324, 0.5, 3.935], [6.319, 1.295, 9.412], [6.523, 7.604, 3.941], [1.743, 6.816, 4.221], [9.856, 10.073, 0.69], [1.197, 9.45, 3.235], [2.327, 1.825, 5.106], [1.217, 6.752, 9.262], [9.594, 5.381, 7.678], [5.773, 4.301, 9.884]]}}, "run_times": ["a learned potential's quench at 7 K/ps in LAMMPS, 4 melts to a run, 4 runs (397 to 402 atoms): 5,437 to 5,554 s each on 4 vCPUs (AMD EPYC).", "a learned potential's quench of 6 small cells in LAMMPS (82 atoms): 342 s on 4 vCPUs (AMD EPYC).", "r²SCAN relaxation, 6 runs (82 atoms): 17 to 89 s each on 16 vCPUs (AMD EPYC).", "r²SCAN single point, 6 runs (82 atoms): 6 to 17 s each on 16 vCPUs (AMD EPYC, Intel Xeon).", "HSE06 single point, 6 runs (82 atoms): 16 to 29 s each on 16 vCPUs (AMD EPYC, Intel Xeon)."]}